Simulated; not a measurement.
{"series": "Adsorption of the radicals CH3, NH2, OH and F on bare α-quartz SiO₂(0001), closed by siloxane bridges", "what_changes": "the element", "about": "These values are gathered from the members' own records, and the series may have further members that aren't given here. A pair of members is compared in the methods that have both. The methods disagree on it if two put it in opposite orders, each by more than any stated margin, and it's otherwise too close to tell if one is within that margin. Signs are counted likewise. A percentage is null where the mean size is within the margin. Agreement between methods doesn't show that they're right.", "quantities": [{"quantity": "adsorption energy, in eV", "methods_and_checks": ["Plane-wave PAW DFT, with one adsorbate in a periodic slab's cell. A learned potential proposed the poses, r²SCAN+rVV10 relaxed the best, and the other functionals took its lowest structure, which they relaxed again on metals and left as it was elsewhere, so another form may be lower in them. Each value is for the lowest structure found in which the adsorbate stays whole, counted from the clean slab and the free adsorbate, and is negative for binding. A member that reacted in every start, or in effect in its lowest structure, is missing. Reactions weren't searched for and no barrier was calculated, so a member with no remark on a lower product may be only metastable too. Members can also differ in their cell, as each one's coverage shows, and unlike surfaces in their slab's thickness and in how fully they're ended."], "members": [{"member": "NH2", "note": "0.7 per nm²; no bond to the surface; its class is unchecked against measurements", "r²SCAN+rVV10": -0.17, "rev-vdW-DF2": -0.15, "RPBE-D3": -0.17, "HSE06-D3": -0.16, "ωB97M-V": -0.16}, {"member": "OH", "note": "0.7 per nm²; O bonded to the surface's Si at 1.61 Å, with 1 Si–O bond of the slab opened; its class is unchecked against measurements", "r²SCAN+rVV10": -1.0, "rev-vdW-DF2": -1.14, "RPBE-D3": -1.04, "HSE06-D3": -0.82, "ωB97M-V": -0.9}, {"member": "F", "note": "0.7 per nm²; F bonded to the surface's Si at 1.56 Å, with 1 Si–O bond of the slab opened; its class is unchecked against measurements", "r²SCAN+rVV10": -2.11, "rev-vdW-DF2": -2.29, "RPBE-D3": -2.14, "HSE06-D3": -1.83, "ωB97M-V": -1.92}], "agreement": {"margin": 0.05, "all methods": {"on_each_member's_sign": {"agree": 3, "disagree": 0}, "on_each_pair's_order": {"agree": 3, "disagree": 0}}, "rev-vdW-DF2 against r²SCAN+rVV10": {"on_each_member's_sign": {"agree": 3, "disagree": 0}, "on_each_pair's_order": {"agree": 3, "disagree": 0}, "mean_difference": -0.1, "mean_absolute_difference_as_percent_of_the_mean_size": 10.4, "mean_absolute_difference_in_changes_between_members_as_percent_of_their_mean_size": 10.3}, "RPBE-D3 against r²SCAN+rVV10": {"on_each_member's_sign": {"agree": 3, "disagree": 0}, "on_each_pair's_order": {"agree": 3, "disagree": 0}, "mean_difference": -0.0233, "mean_absolute_difference_as_percent_of_the_mean_size": 2.1, "mean_absolute_difference_in_changes_between_members_as_percent_of_their_mean_size": 2.1}, "HSE06-D3 against r²SCAN+rVV10": {"on_each_member's_sign": {"agree": 3, "disagree": 0}, "on_each_pair's_order": {"agree": 3, "disagree": 0}, "mean_difference": 0.157, "mean_absolute_difference_as_percent_of_the_mean_size": 14.3, "mean_absolute_difference_in_changes_between_members_as_percent_of_their_mean_size": 13.9}, "ωB97M-V against r²SCAN+rVV10": {"on_each_member's_sign": {"agree": 3, "disagree": 0}, "on_each_pair's_order": {"agree": 3, "disagree": 0}, "mean_difference": 0.1, "mean_absolute_difference_as_percent_of_the_mean_size": 9.1, "mean_absolute_difference_in_changes_between_members_as_percent_of_their_mean_size": 9.3}}}]}